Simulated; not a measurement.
{"property": "segregation of a dopant, solute or vacancy to a planar fault", "host": "Ge", "host_structure": "diamond-cubic", "fault": "intrinsic stacking fault on (1 1 1)", "guest": "interstitial K, at a charge of +1", "series": ["Interstitials at the intrinsic stacking fault on (1 1 1) in diamond-cubic Ge"], "definition": "A segregation energy is that of the cell with the guest at a site, less that with it at the reference, 11.9 Å from the fault's middle. A negative one means that the fault binds the guest. The cell has a uniform background of opposite charge, and no free carriers. The record is for this charge alone, which needn't be the stable one.", "method": "r²SCAN in VASP 6.6.1, with plane waves and PAW, in a fixed periodic cell of 192 sites, in which the faults lie 26 Å apart and the guest 13.9 Å from its images. The learned potential PET-MAD, which knows no charge, relaxed 16 starts, in the empty spheres and bonds near the fault and far from it. r²SCAN relaxed every atom from 11 starts, among them the potential's lowest forms, shaken and without symmetry. It took the PAW files Ge and K_sv, and our own optimiser moved the atoms. Any Bader charges are critic2's, on VASP's grid, and any moments are within the PAW spheres. The plane waves had a cutoff of 350 eV, with Gaussian smearing of 0.01 eV, and energies are taken to zero width. The k-mesh was 2×2×1, shifted off Γ. Each final structure was run with and without spin, unless it had closed shells and a gap of over 0.4 eV, and the lower state kept. HSE06 and PBEsol repeated the main sites as single points on r²SCAN's structures, at 350 and 350 eV. The structures were scaled by 1.004 for PBEsol, which brings the pure host to that functional's own volume. HSE06 began from r²SCAN's spin, at the one k-point (¼, ¼, ¼) and with a coarser grid for the orbitals, and its energies add r²SCAN's change from those to its own mesh and grid. There is no spin–orbit coupling, and no vibration or temperature. Neighbours are listed out to 3.00 Å, or to 1.22 times the nearest one's distance if that is more. The clean fault's and the perfect crystal's values are from smaller cells, with their own meshes and cutoffs. VASP's warning BRMIX is harmless where it comes from starting a charged cell with neutral atoms' densities.", "known_errors": "No segregation energy has been checked against a measurement. Wider or longer cells moved ten guests' energies by 0.003 eV (3%) on average, and at most by 0.019. A search with about three times the starts, and harder shakes, changed one of 32 cases drawn at random by over 0.01 eV: an interstitial H, by 0.08. None of those guests had a lone pair. Any checks and tests that are quoted were made in another program, our DFT code, on like cells. On 33 cases in semiconductors, the two programs' segregation energies differed on average by 0.005 eV (2%) in r²SCAN and 0.004 (2%) in HSE06, and at most by 0.04 of 1.5 eV.", "segregation_energy_on_the_lowest_site_found_in_the_fault's_own_layers_eV": {"r2SCAN": -1.28, "HSE06": -1.258, "PBEsol": -1.152}, "agreement": "The methods agree on the sign. They span 0.128, or 10% of their mean size.", "sites": [{"height_ang": -1.65, "segregation_energy_eV": {"r2SCAN": -1.28, "HSE06": -1.258, "PBEsol": -1.152}, "r2SCAN": {"neighbours_ang": "6 Ge at 2.809, 6 Ge at 3.143", "bader_charge_e": 0.6, "gap_on_a_mesh_that_misses_the_band_edges_eV": 0.86}}, {"height_ang": -4.53, "segregation_energy_eV": {"r2SCAN": -0.015}, "r2SCAN": {"neighbours_ang": "4 Ge at 2.696, 3 Ge at 2.946, 3 Ge at 2.951", "bader_charge_e": 0.6, "gap_on_a_mesh_that_misses_the_band_edges_eV": 0.82}}, {"height_ang": -5.34, "segregation_energy_eV": {"r2SCAN": -0.011}, "r2SCAN": {"neighbours_ang": "4 Ge at 2.696, 3 Ge at 2.943, 3 Ge at 2.952", "bader_charge_e": 0.6, "gap_on_a_mesh_that_misses_the_band_edges_eV": 0.83}}, {"height_ang": -11.09, "segregation_energy_eV": {"r2SCAN": 0.001}, "r2SCAN": {"neighbours_ang": "4 Ge at 2.696, 4 Ge at 2.947, 2 Ge at 2.950", "bader_charge_e": 0.6, "gap_on_a_mesh_that_misses_the_band_edges_eV": 0.8}}, {"height_ang": -11.9, "role": "the reference", "stands_at_eV": 0.0, "r2SCAN": {"neighbours_ang": "4 Ge at 2.695, 3 Ge at 2.946, 3 Ge at 2.951", "bader_charge_e": 0.6, "gap_on_a_mesh_that_misses_the_band_edges_eV": 0.8}}], "clean_fault_r2SCAN": {"energy_mJ_per_m2": 77.3, "expansion_along_the_normal_ang": 0.038, "volume_for_each_site_ang3": 22.94}, "perfect_crystal_r2SCAN": {"space_group": "Fd-3m (227)", "unstrained_cell_to_which_the_indices_refer": {"a_ang": 5.68, "b_ang": 5.68, "c_ang": 5.68, "alpha": 90.0, "beta": 90.0, "gamma": 90.0}, "bulk_modulus_at_fixed_shape_and_sites_GPa": 73, "unstrained_gap_on_its_own_denser_mesh_eV": 0.37}, "structures_r2SCAN": {"about": "The atoms are those nearest the guest, in Å from it, with z along the fault's normal.", "cell_ang": [[12.049, -6.957, 0.0], [0.0, 13.913, 0.0], [0.0, 0.0, 26.272]], "at_a_height_of_-1.65_ang": ["K 0.000 0.000 0.000", "Ge 0.001 -2.493 1.292", "Ge -2.160 1.248 1.290", "Ge 2.159 1.249 1.292", "Ge 0.000 -2.490 -1.302", "Ge 2.155 1.247 -1.302", "Ge -2.157 1.246 -1.302", "Ge 2.036 -1.175 2.083", "Ge -2.038 -1.175 2.081", "Ge -0.002 2.354 2.082", "Ge 2.037 -1.175 -2.086", "Ge -2.038 -1.176 -2.086", "Ge -0.002 2.354 -2.087"], "at_the_reference": ["K 0.000 0.000 0.000", "Ge 0.001 0.002 2.695", "Ge -0.001 -2.538 -0.907", "Ge 2.198 1.269 -0.907", "Ge -2.199 1.270 -0.907", "Ge 0.000 -2.406 1.698", "Ge -2.085 1.205 1.698", "Ge 2.084 1.205 1.699", "Ge 2.078 -1.200 -1.716", "Ge -2.080 -1.200 -1.715", "Ge -0.001 2.401 -1.715"]}, "run_times": ["r²SCAN relaxation of the perfect crystal, in VASP (2 atoms): 169 s on 16 vCPUs (AMD EPYC).", "r²SCAN relaxation of a fault, with single points of it and of the perfect crystal, in VASP (16 atoms): 243 s on 32 vCPUs (AMD EPYC).", "a search of a guest's sites and forms on the learned potential PET-MAD (192 atoms): 180 s on 16 vCPUs (AMD EPYC).", "r²SCAN runs of the wide cell without a guest, in VASP, 2 runs (192 atoms): 552 to 1,916 s each on 32 vCPUs (AMD EPYC, Intel Xeon).", "r²SCAN relaxation and single point of a guest at one site, in VASP, 11 runs (193 atoms): 1,354 to 6,892 s each on 32 vCPUs (AMD EPYC, Intel Xeon).", "HSE06 single points on r²SCAN's structures, in VASP, 2 runs (193 atoms): 1,644 to 3,321 s each on 32 vCPUs (AMD EPYC, Intel Xeon).", "PBEsol search for the perfect crystal's volume, in VASP (2 atoms): 15 s on 16 vCPUs (AMD EPYC).", "PBEsol single points on r²SCAN's structures, in VASP, 2 runs (193 atoms): 230 to 267 s each on 32 vCPUs (AMD EPYC, Intel Xeon)."]}